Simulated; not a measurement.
{"material": "R-3m LaCuO₂(01-12) on P-3m1 La₂O₂S(01-11)", "family": "junctions of semiconductors and insulators", "design": {"substrate": "La2O2S", "film": "LaCuO2", "fit": 1}, "method": "One abrupt interface between two stoichiometric slabs in vacuum, at 0 K, with the film strained to the substrate. Indices are on the axes of each space group's standard setting. Each crystal was relaxed beforehand in r²SCAN+rVV10 in VASP. The learned potential PET-MAD ranked its faces and endings, and with D3 chose the arrangement, and but for magnetic metals and some other magnets set the film's thinning and inner displacements and each slab's far face, which DFT holds as they are. r²SCAN+rVV10 in our DFT code (PAW, 480 eV, dipole correction) relaxed up to 6 Å on each side of the interface, and the same atoms of each slab alone, for up to three pairs of endings. The values are those of the pair with the highest work of separation less the cost of its two cuts, which is the potential's less what the bare slabs gain in DFT. Band edges are those of the unstrained bulk crystals in HSE06, plus any spin–orbit shift from r²SCAN in VASP, lined up by the atoms' potentials in each slab's middle, and followed to the interface along any field there.", "check_against_measurements": {"summary": "The valence offsets were compared with published measurements on 103 pairs, whatever face was measured, and the conduction offsets on 40, many of them derived from measured gaps. They were 0.91 and 0.93 eV off (root mean square). Half of the valence offsets were within 0.38 eV, but 19 missed by over 1 eV, and the worst by 3.9 eV. Sorted afterwards, those with a face that is said to be made neutral by a partly filled plane, or with a warning of a field, did no better than predicting no change, and those with a gap of over 6 eV were about 1.2 eV off. The work and the dipole are unchecked. About a fifth of the library was added after this comparison: most of its magnets, ordered alloys and semimetals, every crystal of over 24 atoms, and those with Pr, Nd or a noble gas.", "properties": {"valence offset": {"bar": "missed, with a mean error in a change of 0.92 eV, against a bar of 0.35 and 1.76 for predicting no change", "least_change_taken_as_resolved": "0.95 eV"}, "conduction offset": {"bar": "missed, with a mean error in a change of 0.70 eV, against a bar of 0.35 and 1.42 for predicting no change", "least_change_taken_as_resolved": "0.95 eV"}}}, "known_limit": "Our DFT code often warns that a k-mesh, which is shifted off Γ, lacks the crystal's symmetry. For 107 bulk crystals with that warning, the HSE06 gaps were within 0.1 eV of VASP's. Its effect on the slabs is untested.", "warnings": ["Nothing tests how far the two crystals would react in time, or whether this interface could be grown. Other faces, endings or oxygen contents can give very different values."], "substrate": {"formula": "La2O2S", "space_group": "P-3m1", "lattice_lengths_A": [4.042, 4.042, 6.931], "face": "(01-11)", "cells_in_the_ending": 1, "outer_planes_before_relaxing": "O, LaS at 0.8 Å, La at 1.1 Å, O at 1.8 Å", "on_the_relaxed_bare_face": "each element's outermost atom lies at a depth of 0.0 Å for O, 0.5 Å for La and 0.6 Å for S", "hse06_gap_eV": 4.08, "r2scan_rvv10_gap_without_spin_orbit_coupling_eV": 3.34, "spin_orbit_coupling_included": true, "bare_ionisation_energy_eV": 5.66, "bare_electron_affinity_eV": 1.58}, "film": {"formula": "LaCuO2", "space_group": "R-3m", "lattice_lengths_A": [3.832, 3.832, 16.906], "face": "(01-12)", "cells_in_the_ending": 1, "outer_planes_before_relaxing": "O, LaCu at 0.7 Å, O at 1.3 Å", "on_the_relaxed_bare_face": "each element's outermost atom lies at a depth of 0.0 Å for O, 0.5 Å for La and 0.6 Å for Cu", "note": "The lattice lengths are the unstrained crystal's, and the bare levels the strained film's.", "hse06_gap_eV": 3.82, "r2scan_rvv10_gap_without_spin_orbit_coupling_eV": 2.72, "spin_orbit_coupling_included": true, "bare_ionisation_energy_eV": 5.27, "bare_electron_affinity_eV": 1.46}, "fit": "4 cells of LaCuO₂(01-12) on 3 of La₂O₂S(01-11), with [4-1-3-1] along [10-1-1], in 94.2 Å² and 186 atoms; the film is strained by +1.3% and +0.2% in the plane and −0.7% along its normal", "values": {"valence_offset_eV": 0.02, "conduction_offset_eV": -0.25, "work_of_separation_J_per_m2": 0.99, "shortest_distance_across_A": 2.43, "interface_dipole_eV": -0.37, "alignment": "between types I and II, as the two valence edges are nearly level"}, "standard_errors": {}, "definitions": {"valence_offset_eV": "The film's valence edge less the substrate's.", "conduction_offset_eV": "The film's conduction edge less the substrate's.", "work_of_separation_J_per_m2": "The energy to part the interface into two relaxed slabs, with the film still strained.", "shortest_distance_across_A": "The shortest distance between an atom of the substrate and one of the film.", "interface_dipole_eV": "How far joining raises the film's levels against the substrate's, from where a common vacuum level puts them."}, "search": ["the learned potential PET-MAD, with D3's dispersion, relaxed 32 placings, and has a work of separation of 1.03 J/m² for this one", "La₂O₂S ends, before relaxing and in one cell of its face, in O, LaS at 0.8 Å, La at 1.1 Å, O at 1.8 Å", "LaCuO₂ ends, before relaxing and in one cell of its face, in O, LaCu at 0.7 Å, O at 1.3 Å"], "other_endings": [], "bonding": "shortest distance across 2.43 Å (La–O, the film's atom first); contacts within 1.17 times their covalent radii and 0.7 Å of both atoms' shortest: La–O 2.1 per nm² at 2.43–2.48 Å, O–La 4.2 per nm² at 2.56–2.71 Å, La–S 2.1 per nm² at 3.04–3.11 Å, Cu–La 4.2 per nm² at 3.22–3.59 Å", "structure": {"cell_A": [[6.064, 7.765, 0.0], [-6.064, 7.765, 0.0], [0.0, 0.0, 48.0]], "symbols": "O La S La O O La S La O O La S La O O La S La O O La S La O O La S La O O La S La O O La S La O O La S La O O La S La O O La S La O O La S La O O La S La O O La S La O O La S La O O La S La O O La S La O O La S La O O La Cu O O La Cu O O La Cu O O La Cu O O La Cu O O La Cu O O La Cu O O La Cu O O La Cu O O La Cu O O La Cu O O La Cu O O La Cu O O La Cu O O La Cu O O La Cu O O La Cu O O La Cu O O La Cu O O La Cu O O La Cu O O La Cu O O La Cu O O La Cu O", "substrate_atoms": 90, "positions_from_the_learned_potential_A": [[2.02, 11.27, 6.52], [-0.01, 10.19, 7.05], [2.02, 7.83, 7.1], [-4.04, 5.59, 7.47], [-0.0, 12.32, 8.22], [-0.0, 9.67, 9.39], [2.02, 8.57, 10.12], [-4.04, 6.31, 10.33], [-0.0, 11.81, 10.52], [2.02, 10.73, 11.23], [2.02, 8.09, 12.51], [-4.04, 6.99, 13.26], [0.0, 12.5, 13.43], [2.02, 10.24, 13.6], [0.0, 9.15, 14.35], [-4.04, 6.51, 15.63], [0.0, 13.18, 16.39], [2.02, 10.92, 16.56], [-0.0, 8.66, 16.72], [0.0, 15.34, 17.48], [-0.0, 12.71, 18.73], [2.02, 11.59, 19.48], [-0.01, 9.36, 19.69], [0.01, 14.89, 19.81], [-4.03, 6.0, 20.5], [2.02, 11.08, 21.77], [-0.07, 10.1, 22.7], [-2.12, 7.81, 22.78], [-4.11, 5.52, 22.79], [0.01, 12.25, 23.3], [-2.02, 11.27, 6.52], [-4.05, 10.19, 7.05], [-2.02, 7.83, 7.1], [4.04, 5.59, 7.47], [2.02, 4.56, 8.22], [-4.04, 9.67, 9.39], [-2.02, 8.57, 10.12], [4.04, 6.31, 10.33], [2.02, 4.05, 10.52], [-2.02, 10.73, 11.23], [-2.02, 8.09, 12.51], [4.04, 6.99, 13.26], [2.02, 4.73, 13.43], [-2.02, 10.24, 13.6], [-4.04, 9.15, 14.35], [4.04, 6.51, 15.63], [2.02, 5.42, 16.39], [-2.02, 10.92, 16.56], [-4.04, 8.66, 16.72], [2.02, 7.57, 17.48], [1.99, 4.98, 18.76], [-2.02, 11.64, 19.47], [-4.04, 9.4, 19.66], [2.0, 7.12, 19.86], [4.03, 6.06, 20.51], [-2.06, 11.14, 21.78], [-4.05, 10.12, 22.54], [-5.99, 7.85, 22.68], [4.13, 5.6, 22.84], [2.15, 4.4, 23.74], [-0.0, 3.5, 6.52], [4.04, 10.19, 7.05], [-0.0, 0.06, 7.1], [-0.0, 5.59, 7.47], [-2.02, 4.56, 8.22], [4.04, 9.67, 9.39], [-0.0, 0.81, 10.12], [-0.0, 6.31, 10.33], [-2.02, 4.05, 10.52], [0.0, 2.96, 11.23], [-0.0, 0.32, 12.51], [0.0, 6.99, 13.26], [-2.02, 4.73, 13.43], [-0.0, 2.48, 13.6], [4.04, 9.15, 14.35], [-0.0, 6.51, 15.63], [-2.02, 5.42, 16.39], [0.0, 3.16, 16.56], [4.04, 8.66, 16.72], [-2.02, 7.57, 17.48], [-1.98, 4.96, 18.75], [-0.0, 3.91, 19.53], [4.06, 9.37, 19.66], [-2.0, 7.1, 19.85], [0.01, 6.04, 20.68], [0.04, 3.44, 21.89], [4.09, 10.07, 22.59], [2.05, 7.85, 23.07], [-0.02, 5.53, 23.13], [-2.14, 4.44, 23.51], [1.88, 11.88, 41.48], [-3.0, 6.05, 41.02], [0.18, 11.88, 40.93], [4.52, 8.0, 40.44], [-2.99, 6.05, 38.68], [-1.61, 11.88, 38.05], [-4.67, 6.05, 38.03], [-0.29, 13.82, 37.4], [-1.7, 11.89, 35.62], [-0.36, 13.82, 34.98], [2.67, 11.88, 34.98], [-5.08, 7.98, 34.34], [-0.49, 13.83, 32.55], [0.86, 11.87, 31.91], [3.89, 6.05, 31.91], [-3.87, 6.03, 31.28], [0.79, 11.89, 29.48], [-3.98, 6.05, 28.8], [-0.89, 11.82, 28.86], [3.51, 8.06, 28.24], [-3.96, 6.03, 26.21], [-2.66, 11.84, 25.87], [0.32, 13.83, 25.81], [4.63, 6.04, 25.29], [-4.19, 8.0, 41.48], [-3.0, 9.94, 41.02], [-5.88, 7.99, 40.93], [-1.55, 4.11, 40.44], [-2.99, 9.94, 38.68], [4.45, 8.0, 38.05], [1.39, 2.17, 38.03], [-0.29, 2.17, 37.4], [4.36, 8.01, 35.62], [-0.36, 2.17, 34.98], [-3.39, 7.99, 34.98], [0.98, 4.09, 34.34], [-0.49, 2.18, 32.55], [-5.21, 7.99, 31.91], [3.89, 9.93, 31.91], [-3.87, 9.92, 31.28], [-5.26, 7.97, 29.48], [-3.97, 9.9, 28.83], [5.19, 8.02, 28.85], [-2.56, 4.15, 28.31], [-4.02, 9.82, 26.32], [3.44, 7.99, 25.86], [0.34, 2.04, 25.7], [-1.36, 2.11, 25.06], [1.88, 4.12, 41.48], [3.06, 6.05, 41.02], [0.18, 4.11, 40.93], [-1.55, 8.0, 40.44], [3.07, 6.05, 38.68], [-1.61, 4.11, 38.05], [1.39, 6.05, 38.03], [-0.29, 6.06, 37.4], [-1.7, 4.12, 35.62], [-0.36, 6.05, 34.98], [2.67, 4.11, 34.98], [0.98, 7.98, 34.34], [-0.49, 6.07, 32.55], [0.86, 4.11, 31.91], [-2.18, 6.05, 31.91], [2.2, 6.03, 31.28], [0.83, 4.1, 29.48], [2.24, 6.04, 28.94], [-0.87, 4.14, 28.91], [-2.56, 7.96, 28.19], [2.2, 6.06, 26.61], [-2.39, 4.12, 25.92], [0.48, 6.12, 26.22], [-1.09, 6.08, 25.43], [1.88, 8.0, 41.48], [3.06, 9.94, 41.02], [0.18, 7.99, 40.93], [-1.55, 11.88, 40.44], [3.07, 9.94, 38.68], [-1.61, 8.0, 38.05], [1.39, 9.94, 38.03], [-0.29, 9.94, 37.4], [-1.7, 8.01, 35.62], [-0.36, 9.93, 34.98], [2.67, 7.99, 34.98], [0.98, 11.86, 34.34], [-0.49, 9.95, 32.55], [0.86, 7.99, 31.91], [-2.18, 9.93, 31.91], [2.2, 9.92, 31.28], [0.81, 7.97, 29.49], [2.12, 9.95, 28.86], [-0.87, 7.96, 28.84], [-2.58, 11.77, 28.24], [2.11, 10.02, 26.45], [-2.43, 7.99, 25.8], [0.4, 10.03, 25.89], [-1.23, 9.99, 25.1]], "relaxed_positions_A": [[2.02, 11.27, 6.52], [-0.01, 10.19, 7.05], [2.02, 7.83, 7.1], [-4.04, 5.59, 7.47], [-0.0, 12.32, 8.22], [-0.0, 9.67, 9.39], [2.02, 8.57, 10.12], [-4.04, 6.31, 10.33], [-0.0, 11.81, 10.52], [2.02, 10.73, 11.23], [2.02, 8.09, 12.51], [-4.04, 6.99, 13.26], [0.0, 12.5, 13.43], [2.02, 10.24, 13.6], [0.0, 9.15, 14.35], [-4.04, 6.51, 15.63], [0.0, 13.18, 16.39], [2.02, 10.92, 16.56], [0.0, 8.66, 16.72], [0.0, 15.34, 17.48], [-0.01, 12.69, 18.74], [2.02, 11.57, 19.5], [-0.02, 9.34, 19.71], [0.01, 14.87, 19.82], [-4.04, 5.98, 20.53], [2.02, 11.03, 21.8], [-0.07, 10.05, 22.7], [-2.12, 7.77, 22.82], [-4.1, 5.48, 22.83], [0.01, 12.21, 23.36], [-2.02, 11.27, 6.52], [-4.05, 10.19, 7.05], [-2.02, 7.83, 7.1], [4.04, 5.59, 7.47], [2.02, 4.56, 8.22], [-4.04, 9.67, 9.39], [-2.02, 8.57, 10.12], [4.04, 6.31, 10.33], [2.02, 4.05, 10.52], [-2.02, 10.73, 11.23], [-2.02, 8.09, 12.51], [4.04, 6.99, 13.26], [2.02, 4.73, 13.43], [-2.02, 10.24, 13.6], [-4.04, 9.15, 14.35], [4.04, 6.51, 15.63], [2.02, 5.42, 16.39], [-2.02, 10.92, 16.56], [-4.04, 8.66, 16.72], [2.02, 7.57, 17.48], [1.99, 4.96, 18.76], [-2.02, 11.61, 19.48], [-4.05, 9.37, 19.68], [2.0, 7.1, 19.87], [4.03, 6.04, 20.54], [-2.07, 11.11, 21.8], [-4.05, 10.08, 22.58], [-6.0, 7.81, 22.74], [4.13, 5.55, 22.87], [2.14, 4.36, 23.79], [-0.0, 3.5, 6.52], [4.04, 10.19, 7.05], [-0.0, 0.06, 7.1], [-0.0, 5.59, 7.47], [-2.02, 4.56, 8.22], [4.04, 9.67, 9.39], [-0.0, 0.81, 10.12], [-0.0, 6.31, 10.33], [-2.02, 4.05, 10.52], [0.0, 2.96, 11.23], [0.0, 0.32, 12.51], [0.0, 6.99, 13.26], [-2.02, 4.73, 13.43], [0.0, 2.48, 13.6], [4.04, 9.15, 14.35], [0.0, 6.51, 15.63], [-2.02, 5.42, 16.39], [0.0, 3.16, 16.56], [4.04, 8.66, 16.72], [-2.02, 7.57, 17.48], [-1.98, 4.94, 18.76], [0.0, 3.88, 19.54], [4.06, 9.35, 19.68], [-2.01, 7.08, 19.86], [0.01, 6.02, 20.71], [0.04, 3.4, 21.92], [4.09, 10.03, 22.61], [2.05, 7.81, 23.11], [-0.03, 5.5, 23.14], [-2.14, 4.39, 23.56], [1.96, 11.86, 41.55], [-2.92, 6.03, 41.1], [0.26, 11.85, 41.0], [4.6, 7.98, 40.51], [-2.91, 6.03, 38.75], [-1.53, 11.86, 38.12], [-4.59, 6.03, 38.1], [-0.21, 13.8, 37.47], [-1.63, 11.87, 35.69], [-0.28, 13.79, 35.05], [2.75, 11.85, 35.05], [-5.0, 7.95, 34.42], [-0.41, 13.81, 32.62], [0.94, 11.85, 31.99], [3.97, 6.03, 31.98], [-3.79, 6.01, 31.35], [0.8, 11.87, 29.55], [-3.96, 6.02, 28.83], [-0.88, 11.79, 28.92], [3.53, 8.04, 28.29], [-3.97, 5.99, 26.24], [-2.67, 11.81, 25.91], [0.32, 13.78, 25.82], [4.63, 6.02, 25.33], [-4.11, 7.98, 41.55], [-2.92, 9.92, 41.1], [-5.8, 7.97, 41.0], [-1.47, 4.09, 40.51], [-2.91, 9.92, 38.75], [4.53, 7.98, 38.12], [1.47, 2.15, 38.1], [-0.21, 2.15, 37.47], [4.44, 7.99, 35.69], [-0.28, 2.15, 35.05], [-3.31, 7.97, 35.05], [1.06, 4.07, 34.42], [-0.41, 2.16, 32.62], [-5.13, 7.97, 31.99], [3.97, 9.91, 31.98], [-3.79, 9.9, 31.35], [-5.25, 7.95, 29.55], [-3.95, 9.87, 28.88], [5.2, 8.0, 28.92], [-2.54, 4.13, 28.38], [-4.04, 9.79, 26.36], [3.43, 7.96, 25.9], [0.33, 2.01, 25.73], [-1.37, 2.07, 25.1], [1.96, 4.1, 41.55], [3.14, 6.03, 41.1], [0.26, 4.09, 41.0], [-1.47, 7.98, 40.51], [3.15, 6.03, 38.75], [-1.53, 4.09, 38.12], [1.47, 6.03, 38.1], [-0.21, 6.04, 37.47], [-1.63, 4.1, 35.69], [-0.28, 6.03, 35.05], [2.75, 4.09, 35.05], [1.06, 7.95, 34.42], [-0.41, 6.04, 32.62], [0.94, 4.09, 31.99], [-2.1, 6.03, 31.98], [2.28, 6.01, 31.35], [0.84, 4.08, 29.56], [2.27, 6.02, 28.99], [-0.85, 4.13, 28.97], [-2.54, 7.94, 28.24], [2.19, 6.03, 26.68], [-2.39, 4.09, 25.96], [0.47, 6.1, 26.26], [-1.1, 6.06, 25.48], [1.96, 7.98, 41.55], [3.14, 9.92, 41.1], [0.26, 7.97, 41.0], [-1.47, 11.86, 40.51], [3.15, 9.92, 38.75], [-1.53, 7.98, 38.12], [1.47, 9.91, 38.1], [-0.21, 9.92, 37.47], [-1.63, 7.99, 35.69], [-0.28, 9.91, 35.05], [2.75, 7.97, 35.05], [1.06, 11.84, 34.42], [-0.41, 9.93, 32.62], [0.94, 7.97, 31.99], [-2.1, 9.91, 31.98], [2.28, 9.9, 31.35], [0.82, 7.94, 29.55], [2.13, 9.92, 28.91], [-0.85, 7.92, 28.88], [-2.56, 11.74, 28.31], [2.08, 10.01, 26.5], [-2.44, 7.96, 25.83], [0.38, 10.0, 25.91], [-1.25, 9.96, 25.14]], "largest_force_eV_per_A": 0.021}, "run_times": ["structure search with the learned potential PET-MAD and D3 (186 atoms): 227 s on 16 vCPUs (AMD EPYC).", "r²SCAN+rVV10 potentials and edges of a bulk crystal in our DFT code, 2 runs (4 to 5 atoms): 5 to 9 s each on 16 vCPUs (AMD EPYC, Intel Xeon).", "HSE06 band edges of a bulk crystal in our DFT code, 2 runs (4 to 5 atoms): 7 to 8 s each on 16 vCPUs (AMD EPYC).", "r²SCAN+rVV10 relaxation of a slab in our DFT code, 3 runs (90 to 186 atoms): 81 to 959 s each on 16 vCPUs (Intel Xeon).", "r²SCAN+rVV10 single point of a slab in our DFT code, 3 runs (90 to 186 atoms): 57 to 225 s each on 16 vCPUs (Intel Xeon)."]}